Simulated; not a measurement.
{"material": "Pnma Tl₂BeF₄(001) on Pnma CaSnO₃(001)", "family": "junctions of semiconductors and insulators", "design": {"substrate": "CaSnO3", "film": "Tl2BeF4", "fit": 1}, "method": "One abrupt interface between two stoichiometric slabs in vacuum, at 0 K, with the film strained to the substrate. Indices are on the axes of each space group's standard setting. Each crystal was relaxed beforehand in r²SCAN+rVV10 in VASP. The learned potential PET-MAD ranked its faces and endings, and with D3 chose the arrangement, and but for magnetic metals and some other magnets set the film's thinning and inner displacements and each slab's far face, which DFT holds as they are. r²SCAN+rVV10 in our DFT code (PAW, 480 eV, dipole correction) relaxed up to 6 Å on each side of the interface, and the same atoms of each slab alone, for up to three pairs of endings. The values are those of the pair with the highest work of separation less the cost of its two cuts, which is the potential's less what the bare slabs gain in DFT. Band edges are those of the unstrained bulk crystals in HSE06, plus any spin–orbit shift from r²SCAN in VASP, lined up by the atoms' potentials in each slab's middle, and followed to the interface along any field there.", "check_against_measurements": {"summary": "The valence offsets were compared with published measurements on 103 pairs, whatever face was measured, and the conduction offsets on 40, many of them derived from measured gaps. They were 0.91 and 0.93 eV off (root mean square). Half of the valence offsets were within 0.38 eV, but 19 missed by over 1 eV, and the worst by 3.9 eV. Sorted afterwards, those with a face that is said to be made neutral by a partly filled plane, or with a warning of a field, did no better than predicting no change, and those with a gap of over 6 eV were about 1.2 eV off. The work and the dipole are unchecked. About a fifth of the library was added after this comparison: most of its magnets, ordered alloys and semimetals, every crystal of over 24 atoms, and those with Pr, Nd or a noble gas.", "properties": {"valence offset": {"bar": "missed, with a mean error in a change of 0.92 eV, against a bar of 0.35 and 1.76 for predicting no change", "least_change_taken_as_resolved": "0.95 eV"}, "conduction offset": {"bar": "missed, with a mean error in a change of 0.70 eV, against a bar of 0.35 and 1.42 for predicting no change", "least_change_taken_as_resolved": "0.95 eV"}}}, "warnings": ["Only those faces of Tl₂BeF₄ that have small cells were tried, so it may have one of lower energy.", "Nothing tests how far the two crystals would react in time, or whether this interface could be grown. Other faces, endings or oxygen contents can give very different values."], "caution": "Some of these results are doubtful; see the notes after them.", "substrate": {"formula": "CaSnO3", "space_group": "Pnma", "lattice_lengths_A": [5.683, 7.885, 5.51], "face": "(001)", "cells_in_the_ending": 1, "outer_planes_before_relaxing": "O₂, O at 0.5 Å, Ca₂Sn₂ at 1.1 Å, O at 1.7 Å", "on_the_relaxed_bare_face": "each element's outermost atom lies at a depth of 0.0 Å for O, 0.5 Å for Ca and 0.9 Å for Sn", "hse06_gap_eV": 4.21, "r2scan_rvv10_gap_without_spin_orbit_coupling_eV": 3.25, "spin_orbit_coupling_included": true, "bare_ionisation_energy_eV": 7.59, "bare_electron_affinity_eV": 3.38}, "film": {"formula": "Tl2BeF4", "space_group": "Pnma", "lattice_lengths_A": [7.598, 5.732, 10.187], "face": "(001)", "cells_in_the_ending": 1, "outer_planes_before_relaxing": "Tl, F₂ at 0.4 Å, TlBeF₂ at 1.1 Å, TlBeF₂ at 2.8 Å", "on_the_relaxed_bare_face": "each element's outermost atom lies at a depth of 0.0 Å for Tl, 0.9 Å for F and 1.6 Å for Be", "note": "The lattice lengths are the unstrained crystal's, and the bare levels the strained film's.", "hse06_gap_eV": 5.07, "r2scan_rvv10_gap_without_spin_orbit_coupling_eV": 4.61, "spin_orbit_coupling_included": true, "bare_ionisation_energy_eV": 6.79, "bare_electron_affinity_eV": 1.72}, "fit": "1 cell of Tl₂BeF₄(001) on 1 of CaSnO₃(001), with [010] along [100], in 44.8 Å² and 126 atoms; the film is strained by +3.8% and −0.9% in the plane and −1.7% along its normal", "values": {"valence_offset_eV": -0.02, "conduction_offset_eV": 0.84, "work_of_separation_J_per_m2": 0.82, "shortest_distance_across_A": 2.21, "interface_dipole_eV": -0.82, "alignment": "between types I and II, as the two valence edges are nearly level"}, "standard_errors": {}, "definitions": {"valence_offset_eV": "The film's valence edge less the substrate's.", "conduction_offset_eV": "The film's conduction edge less the substrate's.", "work_of_separation_J_per_m2": "The energy to part the interface into two relaxed slabs, with the film still strained.", "shortest_distance_across_A": "The shortest distance between an atom of the substrate and one of the film.", "interface_dipole_eV": "How far joining raises the film's levels against the substrate's, from where a common vacuum level puts them."}, "search": ["the learned potential PET-MAD, with D3's dispersion, relaxed 32 placings, and has a work of separation of 0.80 J/m² for this one", "CaSnO₃ ends, before relaxing and in one cell of its face, in O₂, O at 0.5 Å, Ca₂Sn₂ at 1.1 Å, O at 1.7 Å", "Tl₂BeF₄ ends, before relaxing and in one cell of its face, in Tl, F₂ at 0.4 Å, TlBeF₂ at 1.1 Å, TlBeF₂ at 2.8 Å"], "other_endings": [], "bonding": "shortest distance across 2.21 Å (F–Sn, the film's atom first); contacts within 1.17 times their covalent radii and 0.7 Å of both atoms' shortest: F–Sn 2.2 per nm² at 2.21 Å, F–Ca 4.5 per nm² at 2.26–2.54 Å", "structure": {"cell_A": [[5.683, 0.0, 0.0], [0.0, 7.885, 0.0], [0.0, 0.0, 53.76]], "symbols": "O O O Ca Sn Sn Ca O O O O O O Ca Sn Sn Ca O O O O O O Ca Sn Sn Ca O O O O O O Ca Sn Sn Ca O O O O O O Ca Sn Sn Ca O O O O O O Ca Sn Sn Ca O O O O O O Ca Sn Sn Ca O O O Tl F F Tl F Be F F Be F Tl F F Tl Tl F F Tl F Be F F Be F Tl F F Tl Tl F F Tl F Be F F Be F Tl F F Tl Tl F F Tl F Be F F Be F Tl F F Tl", "substrate_atoms": 70, "positions_from_the_learned_potential_A": [[1.86, 3.87, 7.41], [1.86, 0.08, 7.41], [5.35, 5.91, 7.62], [2.93, 1.97, 8.15], [0.15, 7.81, 8.35], [0.15, 4.02, 8.35], [2.97, 5.92, 7.89], [5.31, 1.97, 8.42], [4.0, 4.3, 9.33], [4.0, 7.53, 9.33], [1.01, 4.28, 10.14], [1.01, 7.54, 10.14], [2.57, 1.97, 10.43], [5.34, 5.91, 11.03], [2.83, 7.88, 11.02], [2.83, 3.94, 11.02], [0.27, 1.97, 11.11], [3.05, 5.91, 11.59], [4.5, 3.5, 12.15], [4.5, 0.44, 12.15], [1.7, 3.52, 12.71], [1.7, 0.43, 12.71], [0.22, 5.91, 13.23], [3.15, 1.97, 13.72], [0.0, 0.0, 13.8], [0.0, 3.94, 13.8], [2.54, 5.91, 13.88], [5.47, 1.97, 14.37], [3.98, 4.37, 14.89], [3.98, 7.46, 14.89], [1.14, 4.37, 15.47], [1.14, 7.46, 15.47], [2.62, 1.97, 15.99], [5.38, 5.91, 16.48], [2.84, 0.0, 16.55], [2.84, 3.94, 16.55], [0.31, 1.97, 16.63], [3.06, 5.91, 17.12], [4.54, 3.52, 17.64], [4.54, 0.43, 17.64], [1.7, 3.52, 18.22], [1.7, 0.43, 18.22], [0.22, 5.91, 18.74], [3.15, 1.97, 19.23], [0.0, 0.0, 19.31], [0.0, 3.94, 19.31], [2.54, 5.91, 19.39], [5.47, 1.97, 19.88], [3.98, 4.37, 20.4], [3.98, 7.46, 20.4], [1.17, 4.36, 20.99], [1.17, 7.48, 20.99], [2.62, 1.97, 21.51], [5.39, 5.92, 21.95], [2.87, 0.01, 22.1], [2.85, 3.92, 22.09], [0.34, 1.92, 22.06], [3.1, 5.9, 22.64], [4.67, 3.55, 22.94], [4.67, 0.34, 23.0], [1.82, 3.54, 23.91], [1.8, 0.41, 23.85], [0.37, 5.88, 24.28], [3.07, 1.89, 25.32], [5.67, 7.88, 24.74], [5.61, 3.91, 24.64], [2.68, 5.93, 24.87], [5.6, 1.98, 25.4], [4.06, 4.27, 25.83], [4.02, 7.54, 25.76], [3.89, 2.08, 46.35], [2.32, 4.13, 45.75], [5.42, 4.16, 45.76], [1.02, 6.78, 45.42], [0.99, 2.0, 45.28], [1.02, 3.55, 45.15], [3.86, 7.42, 45.31], [1.02, 4.0, 43.64], [3.86, 7.78, 43.8], [3.85, 1.44, 43.63], [3.86, 4.47, 43.45], [2.59, 7.14, 43.15], [5.13, 7.14, 43.14], [1.02, 1.58, 42.56], [1.02, 5.58, 41.25], [2.59, 3.2, 40.85], [5.13, 3.2, 40.85], [3.86, 0.46, 40.29], [3.86, 5.33, 40.31], [3.86, 3.79, 40.18], [1.02, 0.15, 40.04], [3.86, 3.35, 38.68], [1.02, 7.6, 38.54], [1.02, 6.06, 38.41], [1.02, 3.05, 38.43], [2.29, 0.3, 37.88], [5.43, 0.3, 37.88], [3.86, 5.81, 37.48], [3.86, 1.87, 36.24], [2.29, 4.24, 35.84], [5.43, 4.25, 35.84], [1.02, 6.99, 35.29], [1.02, 2.12, 35.31], [1.02, 3.66, 35.18], [3.86, 7.29, 35.04], [1.02, 4.09, 33.68], [3.86, 7.73, 33.54], [3.86, 1.38, 33.41], [3.86, 4.4, 33.43], [2.59, 7.15, 32.88], [5.13, 7.14, 32.88], [1.0, 1.68, 32.49], [1.06, 5.65, 31.03], [2.63, 3.21, 31.12], [5.17, 3.23, 30.88], [3.88, 0.64, 30.31], [3.84, 5.35, 30.62], [3.82, 3.83, 30.33], [2.2, 7.12, 28.8], [3.71, 3.43, 28.87], [1.51, 0.18, 27.82], [1.22, 7.23, 26.49], [0.42, 3.17, 27.96], [2.37, 1.39, 27.41], [0.2, 0.71, 28.45], [4.5, 6.09, 27.71]], "relaxed_positions_A": [[1.86, 3.87, 7.41], [1.86, 0.08, 7.41], [5.35, 5.91, 7.62], [2.93, 1.97, 8.15], [0.15, 7.81, 8.35], [0.15, 4.02, 8.35], [2.97, 5.92, 7.89], [5.31, 1.97, 8.42], [4.0, 4.3, 9.33], [4.0, 7.53, 9.33], [1.01, 4.28, 10.14], [1.01, 7.54, 10.14], [2.57, 1.97, 10.43], [5.34, 5.91, 11.03], [2.83, 7.88, 11.02], [2.83, 3.94, 11.02], [0.27, 1.97, 11.11], [3.05, 5.91, 11.59], [4.5, 3.5, 12.15], [4.5, 0.44, 12.15], [1.7, 3.52, 12.71], [1.7, 0.43, 12.71], [0.22, 5.91, 13.23], [3.15, 1.97, 13.72], [0.0, 0.0, 13.8], [0.0, 3.94, 13.8], [2.54, 5.91, 13.88], [5.47, 1.97, 14.37], [3.98, 4.37, 14.89], [3.98, 7.46, 14.89], [1.14, 4.37, 15.47], [1.14, 7.46, 15.47], [2.62, 1.97, 15.99], [5.38, 5.91, 16.48], [2.84, 0.0, 16.55], [2.84, 3.94, 16.55], [0.31, 1.97, 16.63], [3.06, 5.91, 17.12], [4.54, 3.52, 17.64], [4.54, 0.43, 17.64], [1.7, 3.52, 18.22], [1.7, 0.43, 18.22], [0.22, 5.91, 18.74], [3.15, 1.97, 19.23], [0.0, 0.0, 19.31], [0.0, 3.94, 19.31], [2.54, 5.91, 19.39], [5.47, 1.97, 19.88], [3.98, 4.37, 20.4], [3.98, 7.46, 20.4], [1.17, 4.37, 20.98], [1.17, 7.47, 20.98], [2.62, 1.97, 21.5], [5.39, 5.92, 21.95], [2.87, 0.01, 22.1], [2.85, 3.92, 22.09], [0.35, 1.92, 22.07], [3.1, 5.9, 22.64], [4.66, 3.55, 22.93], [4.67, 0.34, 23.0], [1.8, 3.53, 23.88], [1.79, 0.4, 23.84], [0.37, 5.88, 24.28], [3.08, 1.9, 25.34], [5.66, 7.89, 24.74], [5.59, 3.91, 24.64], [2.68, 5.94, 24.87], [5.6, 1.98, 25.39], [4.04, 4.27, 25.81], [4.01, 7.56, 25.76], [3.87, 2.1, 46.27], [2.3, 4.15, 45.66], [5.41, 4.18, 45.67], [1.01, 6.8, 45.33], [0.97, 2.02, 45.2], [1.0, 3.57, 45.06], [3.85, 7.44, 45.22], [1.0, 4.02, 43.55], [3.84, 7.79, 43.72], [3.84, 1.46, 43.55], [3.85, 4.49, 43.37], [2.58, 7.15, 43.06], [5.11, 7.16, 43.05], [1.0, 1.59, 42.47], [1.01, 5.6, 41.16], [2.57, 3.22, 40.76], [5.12, 3.22, 40.76], [3.85, 0.48, 40.2], [3.85, 5.34, 40.23], [3.85, 3.81, 40.09], [1.0, 0.17, 39.96], [3.85, 3.37, 38.59], [1.0, 7.62, 38.46], [1.01, 6.08, 38.33], [1.0, 3.06, 38.34], [2.28, 0.32, 37.79], [5.41, 0.31, 37.79], [3.84, 5.83, 37.39], [3.84, 1.88, 36.15], [2.28, 4.26, 35.75], [5.41, 4.26, 35.75], [1.0, 7.01, 35.2], [1.0, 2.14, 35.22], [1.0, 3.67, 35.09], [3.85, 7.31, 34.95], [1.0, 4.11, 33.59], [3.85, 7.75, 33.45], [3.85, 1.4, 33.32], [3.85, 4.42, 33.34], [2.57, 7.17, 32.79], [5.12, 7.16, 32.79], [0.98, 1.7, 32.44], [1.06, 5.63, 31.03], [2.6, 3.23, 31.05], [5.14, 3.23, 30.78], [3.86, 0.64, 30.3], [3.81, 5.36, 30.6], [3.79, 3.85, 30.26], [2.19, 7.09, 28.76], [3.66, 3.49, 28.79], [1.51, 0.19, 27.82], [1.21, 7.27, 26.47], [0.42, 3.19, 27.98], [2.37, 1.39, 27.42], [0.21, 0.72, 28.47], [4.51, 6.12, 27.71]], "largest_force_eV_per_A": 0.03}, "notes_on_the_results": {"warnings": ["The joined cell has rearranged, moving an atom of F in Tl₂BeF₄ by 2.2 Å, and another search could end elsewhere."]}, "run_times": ["structure search with the learned potential PET-MAD and D3 (126 atoms): 392 s on 16 vCPUs (AMD EPYC).", "r²SCAN+rVV10 potentials and edges of a bulk crystal in our DFT code, 2 runs (20 to 28 atoms): 6 to 10 s each on 16 vCPUs (AMD EPYC).", "HSE06 band edges of a bulk crystal in our DFT code, 2 runs (20 to 28 atoms): 8 to 10 s each on 60 vCPUs (AMD EPYC).", "r²SCAN+rVV10 relaxation of a slab in our DFT code, 3 runs (56 to 126 atoms): 53 to 499 s each on 16 vCPUs (Intel Xeon).", "r²SCAN+rVV10 single point of a slab in our DFT code, 3 runs (56 to 126 atoms): 48 to 327 s each on 16 vCPUs (Intel Xeon)."]}